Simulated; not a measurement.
{"material": "R3m ZrCl₂(0001) on P4₁2₁2 TeO₂(100)", "family": "junctions of semiconductors and insulators", "design": {"substrate": "TeO2", "film": "ZrCl2", "fit": 1}, "method": "One abrupt interface between two stoichiometric slabs in vacuum, at 0 K, with the film strained to the substrate. Indices are on the axes of each space group's standard setting. Each crystal was relaxed beforehand in r²SCAN+rVV10 in VASP. The learned potential PET-MAD ranked its faces and endings, and with D3 chose the arrangement, and but for magnetic metals and some other magnets set the film's thinning and inner displacements and each slab's far face, which DFT holds as they are. r²SCAN+rVV10 in our DFT code (PAW, 480 eV, dipole correction) relaxed up to 6 Å on each side of the interface, and the same atoms of each slab alone, for up to three pairs of endings. The values are those of the pair with the highest work of separation less the cost of its two cuts, which is the potential's less what the bare slabs gain in DFT. Band edges are those of the unstrained bulk crystals in HSE06, plus any spin–orbit shift from r²SCAN in VASP, lined up by the atoms' potentials in each slab's middle, and followed to the interface along any field there.", "check_against_measurements": {"summary": "The valence offsets were compared with published measurements on 103 pairs, whatever face was measured, and the conduction offsets on 40, many of them derived from measured gaps. They were 0.91 and 0.93 eV off (root mean square). Half of the valence offsets were within 0.38 eV, but 19 missed by over 1 eV, and the worst by 3.9 eV. Sorted afterwards, those with a face that is said to be made neutral by a partly filled plane, or with a warning of a field, did no better than predicting no change, and those with a gap of over 6 eV were about 1.2 eV off. The work and the dipole are unchecked. About a fifth of the library was added after this comparison: most of its magnets, ordered alloys and semimetals, every crystal of over 24 atoms, and those with Pr, Nd or a noble gas.", "properties": {"valence offset": {"bar": "missed, with a mean error in a change of 0.92 eV, against a bar of 0.35 and 1.76 for predicting no change", "least_change_taken_as_resolved": "0.95 eV"}, "conduction offset": {"bar": "missed, with a mean error in a change of 0.70 eV, against a bar of 0.35 and 1.42 for predicting no change", "least_change_taken_as_resolved": "0.95 eV"}}}, "known_limit": "Our DFT code often warns that a k-mesh, which is shifted off Γ, lacks the crystal's symmetry. For 107 bulk crystals with that warning, the HSE06 gaps were within 0.1 eV of VASP's. Its effect on the slabs is untested.", "warnings": ["Nothing tests how far the two crystals would react in time, or whether this interface could be grown. Other faces, endings or oxygen contents can give very different values."], "caution": "Some of these results are doubtful; see the notes after them.", "substrate": {"formula": "TeO2", "space_group": "P4_12_12", "lattice_lengths_A": [4.776, 4.776, 7.6], "face": "(100)", "cells_in_the_ending": 1, "outer_planes_before_relaxing": "Te, O at 0.5 Å, O₂ at 1.1 Å, O at 1.6 Å (the cut goes through a plane of Te₂, and leaves it partly filled, with Te)", "on_the_relaxed_bare_face": "each element's outermost atom lies at a depth of 0.0 Å for Te and 0.2 Å for O", "hse06_gap_eV": 4.13, "r2scan_rvv10_gap_without_spin_orbit_coupling_eV": 3.46, "spin_orbit_coupling_included": true, "bare_ionisation_energy_eV": 6.53, "bare_electron_affinity_eV": 2.41}, "film": {"formula": "ZrCl2", "space_group": "R3m", "lattice_lengths_A": [3.389, 3.389, 19.423], "face": "(0001)", "cells_in_the_ending": 1, "outer_planes_before_relaxing": "Cl, Zr at 1.7 Å", "on_the_relaxed_bare_face": "each element's outermost atom lies at a depth of 0.0 Å for Cl and 1.7 Å for Zr", "note": "The lattice lengths are the unstrained crystal's, and the bare levels the strained film's.", "hse06_gap_eV": 1.37, "r2scan_rvv10_gap_without_spin_orbit_coupling_eV": 1.02, "spin_orbit_coupling_included": true, "bare_ionisation_energy_eV": 4.35, "bare_electron_affinity_eV": 2.98}, "fit": "11 cells of ZrCl₂(0001) on 3 of TeO₂(100), with [41-50] along [011], in 108.9 Å² and 276 atoms; the film is strained by +2.7% and −3.1% in the plane and +0.4% along its normal", "values": {"valence_offset_eV": 2.13, "conduction_offset_eV": -0.63, "work_of_separation_J_per_m2": 0.19, "shortest_distance_across_A": 3.34, "interface_dipole_eV": -0.06, "alignment": "straddling (type I), with the lower conduction edge in ZrCl₂ and the higher valence edge in ZrCl₂"}, "standard_errors": {}, "definitions": {"valence_offset_eV": "The film's valence edge less the substrate's.", "conduction_offset_eV": "The film's conduction edge less the substrate's.", "work_of_separation_J_per_m2": "The energy to part the interface into two relaxed slabs, with the film still strained.", "shortest_distance_across_A": "The shortest distance between an atom of the substrate and one of the film.", "interface_dipole_eV": "How far joining raises the film's levels against the substrate's, from where a common vacuum level puts them."}, "search": ["the learned potential PET-MAD, with D3's dispersion, relaxed 32 placings, and has a work of separation of 0.19 J/m² for this one", "TeO₂ ends, before relaxing and in one cell of its face, in Te, O at 0.5 Å, O₂ at 1.1 Å, O at 1.6 Å (the cut goes through a plane of Te₂, and leaves it partly filled, with Te)", "ZrCl₂ ends, before relaxing and in one cell of its face, in Cl, Zr at 1.7 Å"], "other_endings": [], "bonding": "shortest distance across 3.34 Å (Cl–O, the film's atom first); contacts within 1.17 times their covalent radii and 0.7 Å of both atoms' shortest: none", "structure": {"cell_A": [[4.776, 7.6, 0.0], [-9.552, 7.6, 0.0], [0.0, 0.0, 57.6]], "symbols": "Te O O O O Te Te O O O O Te Te O O O O Te Te O O O O Te Te O O O O Te Te O O O O Te Te O O O O Te Te O O O O Te Te O O O O Te Te O O O O Te Te O O O O Te Te O O O O Te Te O O O O Te Te O O O O Te Te O O O O Te Te O O O O Te Te O O O O Te Te O O O O Te Te O O O O Te Te O O O O Te Te O O O O Te Te O O O O Te Te O O O O Te Te O O O O Te Cl Zr Cl Cl Zr Cl Cl Zr Cl Cl Zr Cl Cl Zr Cl Cl Zr Cl Cl Zr Cl Cl Zr Cl Cl Zr Cl Cl Zr Cl Cl Zr Cl Cl Zr Cl Cl Zr Cl Cl Zr Cl Cl Zr Cl Cl Zr Cl Cl Zr Cl Cl Zr Cl Cl Zr Cl Cl Zr Cl Cl Zr Cl Cl Zr Cl Cl Zr Cl Cl Zr Cl Cl Zr Cl Cl Zr Cl Cl Zr Cl Cl Zr Cl Cl Zr Cl Cl Zr Cl Cl Zr Cl Cl Zr Cl Cl Zr Cl Cl Zr Cl Cl Zr Cl Cl Zr Cl Cl Zr Cl Cl Zr Cl Cl Zr Cl Cl Zr Cl Cl Zr Cl Cl Zr Cl Cl Zr Cl Cl Zr Cl", "substrate_atoms": 144, "positions_from_the_learned_potential_A": [[-0.1, 7.51, 6.53], [-6.37, 6.4, 6.7], [-3.12, 11.74, 7.5], [-0.72, 9.11, 7.26], [-8.67, 6.99, 8.08], [-2.53, 13.15, 8.48], [-2.3, 9.63, 8.73], [-1.15, 11.01, 9.32], [-4.05, 12.85, 9.92], [-1.66, 8.18, 9.82], [-3.53, 10.01, 10.38], [-4.66, 11.42, 10.98], [-0.13, 7.61, 11.15], [-6.03, 6.19, 11.69], [-3.04, 11.89, 12.25], [-0.66, 9.01, 12.32], [-8.4, 7.11, 12.82], [-2.5, 13.3, 13.37], [-2.28, 9.5, 13.59], [-1.16, 10.91, 14.13], [-4.12, 12.81, 14.63], [-1.73, 8.09, 14.71], [-3.54, 9.99, 15.21], [-4.67, 11.4, 15.76], [-0.11, 7.6, 15.97], [-6.01, 6.19, 16.52], [-3.04, 11.89, 17.02], [-0.66, 9.01, 17.1], [-8.4, 7.11, 17.6], [-2.5, 13.3, 18.14], [-2.28, 9.5, 18.36], [-1.16, 10.91, 18.91], [-4.12, 12.81, 19.41], [-1.73, 8.09, 19.49], [-3.51, 10.0, 20.05], [-4.65, 11.42, 20.58], [-0.12, 7.63, 20.74], [-5.99, 6.21, 21.35], [-3.12, 12.0, 21.91], [-0.74, 9.05, 21.82], [-8.36, 7.26, 22.38], [-7.25, 5.84, 22.99], [-2.25, 9.39, 23.26], [-0.86, 10.83, 23.59], [-4.1, 13.01, 24.4], [-1.66, 8.03, 24.31], [-3.17, 10.33, 25.02], [-4.7, 11.41, 25.15], [-4.88, 7.51, 6.53], [3.18, 6.4, 6.7], [1.65, 4.14, 7.5], [-5.49, 9.11, 7.26], [0.88, 6.99, 8.08], [2.24, 5.55, 8.48], [-7.08, 9.63, 8.73], [-5.93, 11.01, 9.32], [0.72, 5.25, 9.92], [-6.43, 8.18, 9.82], [1.24, 2.41, 10.38], [0.12, 3.82, 10.98], [-4.91, 7.61, 11.15], [3.52, 6.19, 11.69], [1.73, 4.29, 12.25], [-5.43, 9.01, 12.32], [1.16, 7.11, 12.82], [2.28, 5.7, 13.37], [-7.05, 9.5, 13.59], [-5.93, 10.91, 14.13], [0.66, 5.21, 14.63], [-6.51, 8.09, 14.71], [1.23, 2.39, 15.21], [0.11, 3.8, 15.76], [-4.88, 7.6, 15.97], [3.54, 6.19, 16.52], [1.73, 4.29, 17.02], [-5.43, 9.01, 17.1], [1.16, 7.11, 17.6], [2.28, 5.7, 18.14], [-7.05, 9.5, 18.36], [-5.93, 10.91, 18.91], [0.66, 5.21, 19.41], [-6.51, 8.09, 19.49], [1.27, 2.4, 20.04], [0.13, 3.82, 20.59], [-4.89, 7.63, 20.74], [3.56, 6.22, 21.36], [1.65, 4.4, 21.9], [-5.51, 9.05, 21.81], [1.15, 7.23, 22.42], [2.31, 5.84, 22.99], [-7.03, 9.37, 23.25], [-5.65, 10.81, 23.61], [0.73, 5.33, 24.48], [-6.43, 7.97, 24.25], [1.6, 2.61, 25.04], [0.1, 3.73, 25.19], [4.68, 7.51, 6.53], [-1.59, 6.4, 6.7], [-3.12, 4.14, 7.5], [-0.72, 1.51, 7.26], [-3.89, 6.99, 8.08], [-2.53, 5.55, 8.48], [-2.3, 2.03, 8.73], [-1.15, 3.41, 9.32], [-4.05, 5.25, 9.92], [3.12, 8.18, 9.82], [1.24, 10.01, 10.38], [-4.66, 3.82, 10.98], [4.64, 7.61, 11.15], [-1.26, 6.19, 11.69], [-3.04, 4.29, 12.25], [-0.66, 1.41, 12.32], [-3.62, 7.11, 12.82], [-2.5, 5.7, 13.37], [-2.28, 1.9, 13.59], [-1.16, 3.31, 14.13], [-4.12, 5.21, 14.63], [3.04, 8.09, 14.71], [1.23, 9.99, 15.21], [-4.67, 3.8, 15.76], [4.67, 7.6, 15.97], [-1.23, 6.19, 16.52], [-3.04, 4.29, 17.02], [-0.66, 1.41, 17.1], [-3.62, 7.11, 17.6], [-2.5, 5.7, 18.14], [-2.28, 1.9, 18.36], [-1.16, 3.31, 18.91], [-4.12, 5.21, 19.41], [3.04, 8.09, 19.49], [1.26, 10.0, 20.05], [-4.65, 3.81, 20.58], [4.67, 7.64, 20.73], [-1.24, 6.21, 21.35], [-3.13, 4.4, 21.93], [-0.71, 1.47, 21.8], [-3.62, 7.23, 22.43], [-2.48, 5.83, 23.0], [2.53, 9.36, 23.23], [-0.88, 3.21, 23.63], [-3.99, 5.29, 24.53], [3.13, 7.95, 24.22], [1.58, 10.13, 25.02], [0.11, 11.28, 25.18], [-1.0, 8.94, 51.07], [-1.69, 7.1, 49.35], [-1.0, 8.94, 47.64], [-1.67, 7.1, 44.61], [-2.8, 8.71, 42.9], [-2.11, 10.55, 41.18], [-2.83, 8.71, 38.11], [-0.92, 8.94, 36.39], [-2.83, 8.71, 34.68], [-0.9, 8.95, 31.66], [-1.61, 7.12, 29.93], [-0.91, 8.96, 28.2], [-0.56, 5.49, 51.07], [-1.26, 3.64, 49.35], [-0.56, 5.49, 47.64], [-1.24, 3.65, 44.61], [-2.37, 5.26, 42.9], [-1.67, 7.1, 41.18], [-2.39, 5.26, 38.11], [-0.49, 5.49, 36.39], [-2.4, 5.26, 34.68], [-0.47, 5.5, 31.66], [-1.16, 3.66, 29.94], [-0.48, 5.51, 28.21], [-3.17, 3.41, 51.07], [0.91, 9.17, 49.35], [-3.17, 3.41, 47.64], [0.93, 9.17, 44.61], [-0.2, 10.79, 42.9], [-4.28, 5.03, 41.18], [-0.22, 10.78, 38.11], [-3.09, 3.42, 36.39], [-0.23, 10.78, 34.68], [-3.08, 3.42, 31.66], [1.0, 9.18, 29.93], [-3.07, 3.43, 28.22], [2.48, 4.11, 51.07], [-7.77, 9.86, 49.35], [2.48, 4.1, 47.64], [-7.75, 9.86, 44.61], [0.67, 3.88, 42.9], [1.37, 5.72, 41.18], [0.64, 3.88, 38.11], [2.55, 4.11, 36.39], [0.64, 3.87, 34.68], [2.56, 4.11, 31.66], [-7.68, 9.87, 29.93], [2.56, 4.11, 28.2], [-0.13, 2.03, 51.07], [3.95, 7.79, 49.35], [-0.13, 2.03, 47.64], [3.97, 7.79, 44.61], [-1.94, 1.8, 42.9], [-1.24, 3.64, 41.18], [-1.96, 1.8, 38.11], [-0.05, 2.03, 36.39], [-1.96, 1.8, 34.68], [-0.04, 2.03, 31.65], [4.03, 7.79, 29.93], [-0.04, 2.03, 28.22], [2.04, 7.56, 51.07], [1.35, 5.72, 49.35], [2.04, 7.56, 47.64], [1.37, 5.72, 44.61], [0.24, 7.33, 42.9], [0.93, 9.17, 41.18], [0.21, 7.33, 38.11], [2.12, 7.56, 36.39], [0.21, 7.33, 34.68], [2.13, 7.57, 31.65], [1.44, 5.73, 29.93], [2.13, 7.57, 28.19], [-4.04, 10.32, 51.07], [-4.73, 8.48, 49.35], [-4.03, 10.32, 47.64], [-4.71, 8.48, 44.61], [-5.84, 10.1, 42.9], [-5.15, 11.93, 41.18], [-5.87, 10.09, 38.11], [-3.96, 10.33, 36.39], [-5.87, 10.09, 34.68], [-3.95, 10.33, 31.66], [-4.65, 8.48, 29.94], [-3.94, 10.32, 28.25], [-6.64, 8.25, 51.07], [-7.34, 6.41, 49.35], [-6.64, 8.25, 47.64], [-7.31, 6.41, 44.61], [-8.45, 8.02, 42.9], [-7.75, 9.86, 41.18], [-8.47, 8.02, 38.11], [-6.57, 8.25, 36.39], [-8.47, 8.02, 34.68], [-6.56, 8.26, 31.66], [-7.26, 6.42, 29.93], [-6.55, 8.26, 28.2], [-4.47, 13.78, 51.07], [-5.17, 11.94, 49.35], [-4.47, 13.78, 47.64], [-5.14, 11.94, 44.61], [3.27, 5.95, 42.9], [3.97, 7.79, 41.18], [3.25, 5.95, 38.11], [-4.4, 13.78, 36.39], [3.25, 5.95, 34.68], [-4.39, 13.79, 31.66], [-5.08, 11.95, 29.94], [-4.38, 13.78, 28.2], [-3.6, 6.87, 51.07], [-4.3, 5.03, 49.35], [-3.6, 6.87, 47.64], [-4.28, 5.03, 44.61], [-5.41, 6.64, 42.9], [-4.71, 8.48, 41.18], [-5.43, 6.64, 38.11], [-3.53, 6.87, 36.39], [-5.44, 6.64, 34.68], [-3.51, 6.88, 31.66], [-4.21, 5.04, 29.94], [-3.52, 6.88, 28.2], [-1.43, 12.4, 51.07], [-2.13, 10.55, 49.35], [-1.43, 12.39, 47.64], [-2.1, 10.55, 44.61], [-3.24, 12.17, 42.9], [-7.32, 6.41, 41.18], [-3.26, 12.17, 38.11], [-1.36, 12.4, 36.39], [-3.26, 12.16, 34.68], [-1.34, 12.41, 31.66], [-2.03, 10.56, 29.95], [-1.35, 12.41, 28.23]], "relaxed_positions_A": [[-0.1, 7.51, 6.53], [-6.37, 6.4, 6.7], [-3.12, 11.74, 7.5], [-0.72, 9.11, 7.26], [-8.67, 6.99, 8.08], [-2.53, 13.15, 8.48], [-2.3, 9.63, 8.73], [-1.15, 11.01, 9.32], [-4.05, 12.85, 9.92], [-1.66, 8.18, 9.82], [-3.53, 10.01, 10.38], [-4.66, 11.42, 10.98], [-0.13, 7.61, 11.15], [-6.03, 6.19, 11.69], [-3.04, 11.89, 12.25], [-0.66, 9.01, 12.32], [-8.4, 7.11, 12.82], [-2.5, 13.3, 13.37], [-2.28, 9.5, 13.59], [-1.16, 10.91, 14.13], [-4.12, 12.81, 14.63], [-1.73, 8.09, 14.71], [-3.54, 9.99, 15.21], [-4.67, 11.4, 15.76], [-0.11, 7.6, 15.97], [-6.01, 6.19, 16.52], [-3.04, 11.89, 17.02], [-0.66, 9.01, 17.1], [-8.4, 7.11, 17.6], [-2.5, 13.3, 18.14], [-2.28, 9.5, 18.36], [-1.16, 10.91, 18.91], [-4.12, 12.81, 19.41], [-1.73, 8.09, 19.49], [-3.52, 10.0, 20.04], [-4.65, 11.42, 20.57], [-0.13, 7.62, 20.74], [-5.99, 6.2, 21.35], [-3.12, 12.0, 21.9], [-0.74, 9.03, 21.81], [-8.36, 7.24, 22.36], [-7.26, 5.84, 22.97], [-2.23, 9.39, 23.24], [-0.88, 10.84, 23.58], [-4.11, 13.0, 24.38], [-1.64, 8.06, 24.31], [-3.18, 10.35, 25.0], [-4.69, 11.41, 25.14], [-4.88, 7.51, 6.53], [3.18, 6.4, 6.7], [1.65, 4.14, 7.5], [-5.49, 9.11, 7.26], [0.88, 6.99, 8.08], [2.24, 5.55, 8.48], [-7.08, 9.63, 8.73], [-5.93, 11.01, 9.32], [0.72, 5.25, 9.92], [-6.43, 8.18, 9.82], [1.24, 2.41, 10.38], [0.12, 3.82, 10.98], [-4.91, 7.61, 11.15], [3.52, 6.19, 11.69], [1.73, 4.29, 12.25], [-5.43, 9.01, 12.32], [1.16, 7.11, 12.82], [2.28, 5.7, 13.37], [-7.05, 9.5, 13.59], [-5.93, 10.91, 14.13], [0.66, 5.21, 14.63], [-6.51, 8.09, 14.71], [1.23, 2.39, 15.21], [0.11, 3.8, 15.76], [-4.88, 7.6, 15.97], [3.54, 6.19, 16.52], [1.73, 4.29, 17.02], [-5.43, 9.01, 17.1], [1.16, 7.11, 17.6], [2.28, 5.7, 18.14], [-7.05, 9.5, 18.36], [-5.93, 10.91, 18.91], [0.66, 5.21, 19.41], [-6.51, 8.09, 19.49], [1.26, 2.4, 20.03], [0.13, 3.82, 20.57], [-4.9, 7.62, 20.74], [3.56, 6.22, 21.36], [1.66, 4.4, 21.9], [-5.5, 9.04, 21.81], [1.16, 7.21, 22.39], [2.3, 5.84, 22.97], [-7.01, 9.37, 23.23], [-5.66, 10.82, 23.6], [0.71, 5.33, 24.44], [-6.42, 8.01, 24.26], [1.59, 2.65, 25.01], [0.09, 3.74, 25.16], [4.68, 7.51, 6.53], [-1.59, 6.4, 6.7], [-3.12, 4.14, 7.5], [-0.72, 1.51, 7.26], [-3.89, 6.99, 8.08], [-2.53, 5.55, 8.48], [-2.3, 2.03, 8.73], [-1.15, 3.41, 9.32], [-4.05, 5.25, 9.92], [3.12, 8.18, 9.82], [1.24, 10.01, 10.38], [-4.66, 3.82, 10.98], [4.64, 7.61, 11.15], [-1.26, 6.19, 11.69], [-3.04, 4.29, 12.25], [-0.66, 1.41, 12.32], [-3.62, 7.11, 12.82], [-2.5, 5.7, 13.37], [-2.28, 1.9, 13.59], [-1.16, 3.31, 14.13], [-4.12, 5.21, 14.63], [3.04, 8.09, 14.71], [1.23, 9.99, 15.21], [-4.67, 3.8, 15.76], [4.67, 7.6, 15.97], [-1.23, 6.19, 16.52], [-3.04, 4.29, 17.02], [-0.66, 1.41, 17.1], [-3.62, 7.11, 17.6], [-2.5, 5.7, 18.14], [-2.28, 1.9, 18.36], [-1.16, 3.31, 18.91], [-4.12, 5.21, 19.41], [3.04, 8.09, 19.49], [1.25, 10.0, 20.04], [-4.66, 3.81, 20.57], [4.67, 7.63, 20.73], [-1.24, 6.2, 21.35], [-3.13, 4.39, 21.92], [-0.7, 1.45, 21.79], [-3.62, 7.22, 22.41], [-2.49, 5.82, 22.98], [2.55, 9.36, 23.21], [-0.9, 3.21, 23.61], [-4.01, 5.29, 24.49], [3.14, 7.97, 24.21], [1.58, 10.16, 24.98], [0.11, 11.28, 25.15], [-1.04, 8.95, 51.08], [-1.73, 7.1, 49.36], [-1.03, 8.94, 47.64], [-1.71, 7.1, 44.62], [-2.84, 8.72, 42.9], [-2.15, 10.56, 41.18], [-2.87, 8.72, 38.12], [-0.96, 8.95, 36.4], [-2.87, 8.71, 34.68], [-0.9, 8.95, 31.65], [-1.61, 7.12, 29.93], [-0.91, 8.96, 28.21], [-0.6, 5.49, 51.08], [-1.3, 3.65, 49.36], [-0.6, 5.49, 47.64], [-1.27, 3.65, 44.62], [-2.41, 5.26, 42.9], [-1.71, 7.1, 41.18], [-2.43, 5.26, 38.12], [-0.53, 5.49, 36.4], [-2.43, 5.26, 34.68], [-0.47, 5.5, 31.65], [-1.17, 3.66, 29.94], [-0.48, 5.51, 28.22], [-3.21, 3.42, 51.08], [0.87, 9.18, 49.36], [-3.2, 3.42, 47.64], [0.9, 9.18, 44.62], [-0.24, 10.79, 42.9], [-4.32, 5.03, 41.18], [-0.26, 10.79, 38.12], [-3.13, 3.42, 36.4], [-0.26, 10.79, 34.68], [-3.08, 3.42, 31.64], [1.0, 9.18, 29.93], [-3.07, 3.43, 28.22], [2.44, 4.11, 51.08], [-7.81, 9.87, 49.36], [2.44, 4.11, 47.64], [-7.79, 9.87, 44.62], [0.63, 3.88, 42.9], [1.33, 5.72, 41.18], [0.61, 3.88, 38.12], [2.51, 4.11, 36.4], [0.6, 3.88, 34.68], [2.56, 4.12, 31.64], [-7.68, 9.87, 29.93], [2.56, 4.11, 28.21], [-0.17, 2.04, 51.08], [3.91, 7.79, 49.36], [-0.17, 2.03, 47.64], [3.94, 7.79, 44.62], [-1.97, 1.81, 42.9], [-1.28, 3.65, 41.18], [-2.0, 1.81, 38.12], [-0.09, 2.04, 36.4], [-2.0, 1.81, 34.68], [-0.04, 2.04, 31.65], [4.03, 7.8, 29.93], [-0.04, 2.03, 28.23], [2.0, 7.56, 51.08], [1.31, 5.72, 49.36], [2.01, 7.56, 47.64], [1.33, 5.72, 44.62], [0.2, 7.34, 42.9], [0.89, 9.17, 41.18], [0.17, 7.33, 38.12], [2.08, 7.57, 36.4], [0.17, 7.33, 34.68], [2.13, 7.57, 31.65], [1.43, 5.74, 29.93], [2.13, 7.57, 28.21], [-4.07, 10.33, 51.08], [-4.77, 8.49, 49.36], [-4.07, 10.33, 47.64], [-4.75, 8.49, 44.62], [-5.88, 10.1, 42.9], [-5.18, 11.94, 41.18], [-5.91, 10.1, 38.12], [-4.0, 10.33, 36.4], [-5.91, 10.1, 34.68], [-3.95, 10.33, 31.65], [-4.65, 8.48, 29.94], [-3.94, 10.32, 28.25], [-6.68, 8.26, 51.08], [-7.38, 6.41, 49.36], [-6.68, 8.25, 47.64], [-7.35, 6.41, 44.62], [-8.49, 8.03, 42.9], [-7.79, 9.87, 41.18], [-8.51, 8.03, 38.12], [-6.61, 8.26, 36.4], [-8.51, 8.02, 34.68], [-6.55, 8.26, 31.65], [-7.26, 6.43, 29.94], [-6.55, 8.26, 28.21], [-4.51, 13.78, 51.08], [-5.2, 11.94, 49.36], [-4.51, 13.78, 47.64], [-5.18, 11.94, 44.62], [3.24, 5.95, 42.9], [3.93, 7.79, 41.18], [3.21, 5.95, 38.12], [-4.43, 13.78, 36.4], [3.21, 5.95, 34.68], [-4.39, 13.79, 31.65], [-5.08, 11.95, 29.94], [-4.38, 13.78, 28.21], [-3.64, 6.87, 51.08], [-4.34, 5.03, 49.36], [-3.64, 6.87, 47.64], [-4.31, 5.03, 44.62], [-5.45, 6.64, 42.9], [-4.75, 8.48, 41.18], [-5.47, 6.64, 38.12], [-3.57, 6.88, 36.4], [-5.47, 6.64, 34.68], [-3.51, 6.88, 31.65], [-4.21, 5.05, 29.94], [-3.51, 6.88, 28.21], [-1.47, 12.4, 51.08], [-2.17, 10.56, 49.36], [-1.47, 12.4, 47.64], [-2.14, 10.56, 44.62], [-3.28, 12.17, 42.9], [-7.36, 6.41, 41.18], [-3.3, 12.17, 38.12], [-1.4, 12.4, 36.4], [-3.3, 12.17, 34.68], [-1.34, 12.41, 31.65], [-2.04, 10.56, 29.94], [-1.36, 12.42, 28.23]], "largest_force_eV_per_A": 0.052}, "notes_on_the_results": {"warnings": ["TeO₂'s bare levels, and so the dipole, are those of its partly filled plane, and may be far from a real surface's. So may the line-up, where the crystals hardly bond."]}, "run_times": ["structure search with the learned potential PET-MAD and D3 (276 atoms): 844 s on 16 vCPUs (AMD EPYC).", "r²SCAN+rVV10 potentials and edges of a bulk crystal in our DFT code, 2 runs (3 to 12 atoms): 5 s each on 16 vCPUs (AMD EPYC).", "HSE06 band edges of a bulk crystal in our DFT code, 2 runs (3 to 12 atoms): 10 to 15 s each on 16 vCPUs (AMD EPYC, Intel Xeon).", "r²SCAN+rVV10 relaxation of a slab in our DFT code, 3 runs (132 to 276 atoms): 61 to 730 s each on 16 vCPUs (AMD EPYC).", "r²SCAN+rVV10 single point of a slab in our DFT code (276 atoms): 459 s on 60 vCPUs (Intel Xeon).", "r²SCAN+rVV10 single point of a slab in our DFT code, 2 runs (132 to 144 atoms): 110 to 111 s each on 16 vCPUs (AMD EPYC, Intel Xeon)."]}